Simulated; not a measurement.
{"series": "Local modes of C_O–C_O(+2) across hosts", "what_changes": "the host", "about": "These values are gathered from the members' own records, and the series may have further members that aren't given here. A pair of members is compared in the methods that have both. The methods disagree on it if two put it in opposite orders, each by more than any stated margin, and it's otherwise too close to tell if one is within that margin. Signs are counted likewise. A percentage is null where the mean size is within the margin. Agreement between methods doesn't show that they're right.", "quantities": [{"quantity": "the harmonic wavenumber of the highest local vibrational mode of the defect's light atoms and their neighbours, in cm⁻¹", "methods_and_checks": ["Plane-wave PAW DFT in VASP, by finite displacements, in cells of 64 to 224 sites. Each method relaxes the defect itself, on one fixed lattice. A mode counts as local only outside the host's phonon bands, so a defect with none may still vibrate faster than one whose mode lies in a gap between them. Another method's value is for the mode that is highest in r²SCAN, though it may not be that method's own highest. It's r²SCAN's value times their ratio, which may be from a smaller cell or fewer k-points. A small v is a vacancy. For modes of heavier atoms, r²SCAN passed a check against 45 measured lines in semiconductors, with none in an oxide. It found no mode for one. Its harmonic values of the rest were 2.0% off on average and 9% at worst, and its changes between defects in one host were 8% off, with the right sign in 269 of the 270 that were over 3%. HSE06 was about 2% off, and PBEsol and RPBE 3 to 4% too low."], "members": [{"member": "Hf₀.₅Zr₀.₅O₂ in hafnia's polar orthorhombic form, with Hf and Zr in alternate (001) planes", "note": "In r²SCAN it lies 142% above the host's phonon bands. The light atom with the largest share is C (50%), which is nearest to C at 1.25 Å and Hf at 2.31 Å.", "r²SCAN": 1897.0, "HSE06": 1948.0, "PBEsol": 1843.0, "RPBE": 1848.0}, {"member": "bixbyite In₂O₃", "note": "In r²SCAN it lies 198% above the host's phonon bands. The light atom with the largest share is C (50%), which is nearest to C at 1.26 Å and In at 2.27 Å.", "r²SCAN": 1871.0, "HSE06": 1939.0, "PBEsol": 1819.0, "RPBE": 1809.0}, {"member": "monoclinic HfO₂", "note": "In r²SCAN it lies 133% above the host's phonon bands. The light atom with the largest share is C (50%), which is nearest to C at 1.25 Å and Hf at 2.35 Å.", "r²SCAN": 1915.0, "HSE06": 1965.0, "PBEsol": 1857.0, "RPBE": 1866.0}, {"member": "monoclinic ZrO₂", "note": "In r²SCAN it lies 137% above the host's phonon bands. The light atom with the largest share is C (50%), which is nearest to C at 1.25 Å and Zr at 2.40 Å. Its form may be metastable in r²SCAN.", "r²SCAN": 1913.0, "HSE06": 1960.0, "PBEsol": 1852.0, "RPBE": 1861.0}, {"member": "polar orthorhombic HfO₂", "note": "In r²SCAN it lies 136% above the host's phonon bands. The light atom with the largest share is C (50%), which is nearest to C at 1.25 Å and Hf at 2.37 Å.", "r²SCAN": 1857.0, "HSE06": 1914.0, "PBEsol": 1797.0, "RPBE": 1804.0}, {"member": "α-Al₂O₃", "note": "In r²SCAN it lies 112% above the host's phonon bands. The light atom with the largest share is C (50%), which is nearest to C at 1.25 Å and Al at 2.06 Å.", "r²SCAN": 1858.0, "HSE06": 1921.0, "PBEsol": 1800.0, "RPBE": 1795.0}, {"member": "β-Ga₂O₃", "note": "In r²SCAN it lies 137% above the host's phonon bands. The light atom with the largest share is C (51%), which is nearest to C at 1.25 Å and Ga at 2.02 Å.", "r²SCAN": 1921.0, "HSE06": 1981.0, "PBEsol": 1873.0, "RPBE": 1871.0}], "agreement": {"margin": 10.0, "all methods": {"on_each_member's_sign": {"agree": 7, "disagree": 0}, "on_each_pair's_order": {"agree": 14, "disagree": 0, "too_close_to_tell": 7}}, "HSE06 against r²SCAN": {"on_each_member's_sign": {"agree": 7, "disagree": 0}, "on_each_pair's_order": {"agree": 16, "disagree": 0, "too_close_to_tell": 5}, "mean_difference": 56.6, "mean_absolute_difference_as_percent_of_the_mean_size": 3.0, "mean_absolute_difference_in_changes_between_members_as_percent_of_their_mean_size": 28.2}, "PBEsol against r²SCAN": {"on_each_member's_sign": {"agree": 7, "disagree": 0}, "on_each_pair's_order": {"agree": 16, "disagree": 0, "too_close_to_tell": 5}, "mean_difference": -55.9, "mean_absolute_difference_as_percent_of_the_mean_size": 3.0, "mean_absolute_difference_in_changes_between_members_as_percent_of_their_mean_size": 17.0}, "RPBE against r²SCAN": {"on_each_member's_sign": {"agree": 7, "disagree": 0}, "on_each_pair's_order": {"agree": 16, "disagree": 0, "too_close_to_tell": 5}, "mean_difference": -54.0, "mean_absolute_difference_as_percent_of_the_mean_size": 2.9, "mean_absolute_difference_in_changes_between_members_as_percent_of_their_mean_size": 20.4}}}]}